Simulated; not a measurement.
{"material": "Cmce BaB₂Se₆(001) on F-43m GaN(110)", "family": "junctions of semiconductors and insulators", "design": {"substrate": "GaN F-43m", "film": "BaB2Se6", "fit": 1}, "method": "One abrupt interface between two stoichiometric slabs in vacuum, at 0 K, with the film strained to the substrate. Indices are on the axes of each space group's standard setting. Each crystal was relaxed beforehand in r²SCAN+rVV10 in VASP. The learned potential PET-MAD ranked its faces and endings, and with D3 chose the arrangement, and but for magnetic metals and some other magnets set the film's thinning and inner displacements and each slab's far face, which DFT holds as they are. r²SCAN+rVV10 in our DFT code (PAW, 480 eV, dipole correction) relaxed up to 6 Å on each side of the interface, and the same atoms of each slab alone, for up to three pairs of endings. The values are those of the pair with the highest work of separation less the cost of its two cuts, which is the potential's less what the bare slabs gain in DFT. Band edges are those of the unstrained bulk crystals in HSE06, plus any spin–orbit shift from r²SCAN in VASP, lined up by the atoms' potentials in each slab's middle, and followed to the interface along any field there.", "check_against_measurements": {"summary": "The valence offsets were compared with published measurements on 103 pairs, whatever face was measured, and the conduction offsets on 40, many of them derived from measured gaps. They were 0.91 and 0.93 eV off (root mean square). Half of the valence offsets were within 0.38 eV, but 19 missed by over 1 eV, and the worst by 3.9 eV. Sorted afterwards, those with a face that is said to be made neutral by a partly filled plane, or with a warning of a field, did no better than predicting no change, and those with a gap of over 6 eV were about 1.2 eV off. The work and the dipole are unchecked. About a fifth of the library was added after this comparison: most of its magnets, ordered alloys and semimetals, every crystal of over 24 atoms, and those with Pr, Nd or a noble gas.", "properties": {"valence offset": {"bar": "missed, with a mean error in a change of 0.92 eV, against a bar of 0.35 and 1.76 for predicting no change", "least_change_taken_as_resolved": "0.95 eV"}, "conduction offset": {"bar": "missed, with a mean error in a change of 0.70 eV, against a bar of 0.35 and 1.42 for predicting no change", "least_change_taken_as_resolved": "0.95 eV"}}}, "known_limit": "Our DFT code often warns that a k-mesh, which is shifted off Γ, lacks the crystal's symmetry. For 107 bulk crystals with that warning, the HSE06 gaps were within 0.1 eV of VASP's. Its effect on the slabs is untested.", "warnings": ["Nothing tests how far the two crystals would react in time, or whether this interface could be grown. Other faces, endings or oxygen contents can give very different values."], "caution": "Some of these results are doubtful; see the notes after them.", "substrate": {"formula": "GaN", "space_group": "F-43m", "lattice_lengths_A": [4.497, 4.497, 4.497], "face": "(110)", "cells_in_the_ending": 1, "outer_planes_before_relaxing": "GaN, GaN at 1.6 Å", "on_the_relaxed_bare_face": "each element's outermost atom lies at a depth of 0.0 Å for N and 0.2 Å for Ga", "hse06_gap_eV": 3.0, "r2scan_rvv10_gap_without_spin_orbit_coupling_eV": 2.14, "spin_orbit_coupling_included": true, "bare_ionisation_energy_eV": 6.66, "bare_electron_affinity_eV": 3.66}, "film": {"formula": "BaB2Se6", "space_group": "Cmce", "lattice_lengths_A": [11.283, 7.697, 10.299], "face": "(001)", "cells_in_the_ending": 1, "outer_planes_before_relaxing": "Se, Se₂ at 0.5 Å, BaB₂ at 1.4 Å, Se₂ at 2.4 Å", "on_the_relaxed_bare_face": "each element's outermost atom lies at a depth of 0.0 Å for Se, 1.4 Å for B and 1.7 Å for Ba", "note": "The lattice lengths are the unstrained crystal's, and the bare levels the strained film's.", "hse06_gap_eV": 2.59, "r2scan_rvv10_gap_without_spin_orbit_coupling_eV": 1.95, "spin_orbit_coupling_included": true, "bare_ionisation_energy_eV": 5.96, "bare_electron_affinity_eV": 3.37}, "fit": "2 cells of BaB₂Se₆(001) on 6 of GaN(110), with [010] along [1-1-1], in 85.8 Å² and 216 atoms; the film is strained by +1.2% and −2.4% in the plane and +0.5% along its normal", "values": {"valence_offset_eV": 0.24, "conduction_offset_eV": -0.17, "work_of_separation_J_per_m2": 0.56, "shortest_distance_across_A": 2.52, "interface_dipole_eV": -0.45, "alignment": "straddling (type I), with the lower conduction edge in BaB₂Se₆ and the higher valence edge in BaB₂Se₆"}, "standard_errors": {}, "definitions": {"valence_offset_eV": "The film's valence edge less the substrate's.", "conduction_offset_eV": "The film's conduction edge less the substrate's.", "work_of_separation_J_per_m2": "The energy to part the interface into two relaxed slabs, with the film still strained.", "shortest_distance_across_A": "The shortest distance between an atom of the substrate and one of the film.", "interface_dipole_eV": "How far joining raises the film's levels against the substrate's, from where a common vacuum level puts them."}, "search": ["the learned potential PET-MAD, with D3's dispersion, relaxed 32 placings, and has a work of separation of 0.56 J/m² for this one", "GaN ends, before relaxing and in one cell of its face, in GaN, GaN at 1.6 Å", "BaB₂Se₆ ends, before relaxing and in one cell of its face, in Se, Se₂ at 0.5 Å, BaB₂ at 1.4 Å, Se₂ at 2.4 Å"], "other_endings": [], "bonding": "shortest distance across 2.52 Å (Se–Ga, the film's atom first); contacts within 1.17 times their covalent radii and 0.7 Å of both atoms' shortest: Se–Ga 3.5 per nm² at 2.52–2.78 Å, Ba–N 2.3 per nm² at 2.89–3.05 Å, Ba–Ga 1.2 per nm² at 3.18 Å", "structure": {"cell_A": [[6.359, 4.497, 0.0], [-6.359, 8.993, 0.0], [0.0, 0.0, 51.2]], "symbols": "Ga N Ga N Ga N Ga N Ga N Ga N Ga N Ga N Ga N Ga N Ga N Ga N Ga N Ga N Ga N Ga N Ga N Ga N Ga N Ga N Ga N Ga N Ga N Ga N Ga N Ga N Ga N Ga N Ga N Ga N Ga N Ga N Ga N Ga N Ga N Ga N Ga N Ga N Ga N Ga N Ga N Ga N Ga N Ga N Ga N Ga N Ga N Ga N Ga N Ga N Ga N Ga N Ga N Ga N Ga N Ga N Ga N Ga N Ga N Ga N Ga N Ga N Ga N Ga N Ga N Ga N Ga N Ga N Ga N Ga N Ga N Ga N Se Se Se Ba B B Se Se Se Se Se Se Ba B B Se Se Se Se Se Se Ba B B Se Se Se Se Se Se Ba B B Se Se Se Se Se Se Ba B B Se Se Se Se Se Se Ba B B Se Se Se Se Se Se Ba B B Se Se Se Se Se Se Ba B B Se Se Se", "substrate_atoms": 144, "positions_from_the_learned_potential_A": [[-1.59, 6.96, 6.83], [0.0, 7.86, 6.61], [-3.18, 4.51, 8.16], [-1.59, 5.61, 8.2], [-1.59, 6.75, 9.82], [-3.18, 7.88, 9.79], [-3.18, 4.5, 11.38], [-1.59, 5.62, 11.38], [-1.59, 6.74, 12.97], [-3.18, 7.87, 12.97], [-0.0, 4.5, 14.56], [-1.59, 5.62, 14.56], [-1.59, 6.74, 16.15], [-0.0, 7.87, 16.15], [-3.18, 4.5, 17.74], [-1.59, 5.62, 17.74], [-1.59, 6.75, 19.31], [-3.18, 7.87, 19.31], [-3.17, 4.5, 20.86], [-1.58, 5.61, 20.86], [-1.58, 6.76, 22.44], [-3.2, 7.8, 22.39], [-3.2, 4.74, 23.79], [-1.62, 5.64, 23.96], [-1.59, 11.46, 6.83], [0.0, 12.35, 6.61], [-3.18, 9.01, 8.16], [-1.59, 10.11, 8.2], [-1.59, 11.25, 9.82], [3.18, 3.38, 9.79], [-3.18, 8.99, 11.38], [-1.59, 10.12, 11.38], [-1.59, 11.24, 12.97], [3.18, 3.37, 12.97], [-0.0, 8.99, 14.56], [-1.59, 10.12, 14.56], [-1.59, 11.24, 16.15], [-0.0, 12.37, 16.15], [-3.18, 8.99, 17.74], [-1.59, 10.12, 17.74], [-1.59, 11.25, 19.34], [3.18, 3.37, 19.34], [-3.19, 9.01, 20.86], [-1.6, 10.13, 20.93], [-1.61, 11.22, 22.59], [3.18, 3.37, 22.55], [-3.2, 8.98, 23.85], [-1.67, 10.0, 24.14], [1.59, 2.47, 6.83], [3.18, 3.36, 6.61], [0.0, 0.02, 8.16], [-4.77, 10.11, 8.2], [1.59, 2.26, 9.82], [0.0, 3.38, 9.79], [0.0, 0.0, 11.38], [1.59, 1.12, 11.38], [1.59, 2.25, 12.97], [0.0, 3.37, 12.97], [-3.18, 8.99, 14.56], [1.59, 1.12, 14.56], [1.59, 2.25, 16.15], [3.18, 3.37, 16.15], [0.0, 0.0, 17.74], [1.59, 1.12, 17.74], [1.59, 2.25, 19.34], [-0.0, 3.37, 19.33], [6.35, 4.5, 20.92], [1.58, 1.14, 20.94], [1.6, 2.24, 22.6], [0.03, 3.37, 22.55], [0.02, 0.1, 24.02], [-4.71, 10.05, 24.14], [1.59, 6.96, 6.83], [3.18, 7.86, 6.61], [0.0, 4.51, 8.16], [1.59, 5.61, 8.2], [1.59, 6.75, 9.82], [0.0, 7.88, 9.79], [-0.0, 4.5, 11.38], [1.59, 5.62, 11.38], [1.59, 6.74, 12.97], [0.0, 7.87, 12.97], [3.18, 4.5, 14.56], [1.59, 5.62, 14.56], [1.59, 6.74, 16.15], [3.18, 7.87, 16.15], [-0.0, 4.5, 17.74], [1.59, 5.62, 17.74], [1.59, 6.74, 19.33], [-0.0, 7.87, 19.33], [0.01, 4.48, 20.91], [1.59, 5.62, 20.91], [1.59, 6.77, 22.51], [-0.0, 7.88, 22.51], [-0.01, 4.74, 23.95], [1.59, 5.67, 24.07], [-4.77, 6.96, 6.83], [-3.18, 7.86, 6.61], [0.0, 9.01, 8.16], [1.59, 10.11, 8.2], [-4.77, 6.75, 9.82], [0.0, 12.38, 9.79], [-0.0, 8.99, 11.38], [1.59, 10.12, 11.38], [1.59, 11.24, 12.97], [0.0, 12.37, 12.97], [3.18, 8.99, 14.56], [1.59, 10.12, 14.56], [-4.77, 6.74, 16.15], [-3.18, 7.87, 16.15], [-0.0, 8.99, 17.74], [1.59, 10.12, 17.74], [1.58, 11.25, 19.31], [-0.0, 12.37, 19.33], [-0.01, 9.0, 20.9], [1.58, 10.11, 20.88], [1.54, 11.24, 22.47], [-0.03, 12.35, 22.51], [-0.02, 9.11, 24.03], [1.57, 10.14, 24.05], [-1.59, 2.47, 6.83], [0.0, 3.36, 6.61], [3.18, 4.51, 8.16], [4.77, 5.61, 8.2], [-1.59, 2.26, 9.82], [3.18, 7.88, 9.79], [3.18, 4.5, 11.38], [4.77, 5.62, 11.38], [4.77, 6.74, 12.97], [3.18, 7.87, 12.97], [6.36, 4.5, 14.56], [4.77, 5.62, 14.56], [-1.59, 2.25, 16.15], [-0.0, 3.37, 16.15], [3.18, 4.5, 17.74], [4.77, 5.62, 17.74], [4.77, 6.74, 19.33], [3.18, 7.85, 19.31], [3.18, 4.5, 20.92], [4.77, 5.63, 20.93], [-1.56, 2.27, 22.56], [3.19, 7.86, 22.47], [3.19, 4.75, 23.91], [4.8, 5.63, 24.1], [2.99, 7.78, 44.59], [-0.19, 2.9, 44.21], [-2.66, 6.4, 44.21], [-5.81, 8.3, 42.89], [2.97, 9.29, 43.21], [4.41, 7.25, 43.21], [1.18, 9.49, 42.27], [4.0, 5.49, 42.27], [-2.11, 4.17, 41.69], [1.25, 6.55, 39.47], [4.45, 4.91, 39.0], [0.76, 10.16, 38.99], [-2.58, 3.88, 38.01], [-5.03, 7.34, 38.0], [-0.13, 0.4, 38.03], [-3.25, 7.3, 37.03], [0.42, 2.09, 37.05], [-0.04, 5.69, 36.55], [3.13, 7.93, 34.3], [-0.07, 2.81, 33.82], [-2.76, 6.57, 33.81], [-5.76, 8.36, 32.84], [-3.31, 4.89, 32.83], [-1.86, 2.84, 32.86], [1.27, 9.42, 31.86], [3.94, 5.66, 31.87], [-1.94, 4.3, 31.39], [0.63, 6.23, 29.22], [4.07, 4.26, 28.65], [0.73, 9.77, 28.07], [3.48, 7.73, 28.36], [1.16, 11.52, 27.13], [5.78, 4.5, 27.55], [-3.45, 7.02, 26.08], [-0.36, 1.89, 26.75], [-0.62, 5.0, 26.65], [-3.37, 10.02, 44.59], [-0.19, 9.64, 44.21], [3.69, 4.15, 44.21], [0.55, 6.05, 42.89], [2.97, 2.55, 43.21], [-1.95, 9.49, 43.21], [1.18, 2.74, 42.27], [-2.36, 7.74, 42.27], [-2.11, 10.92, 41.69], [-5.11, 8.8, 39.47], [-1.91, 7.16, 39.0], [0.76, 3.41, 38.99], [-2.58, 10.62, 38.01], [1.32, 5.09, 38.0], [-0.13, 7.14, 38.03], [3.11, 5.05, 37.03], [0.42, 8.83, 37.05], [-0.04, 12.43, 36.55], [-3.23, 10.18, 34.3], [-0.07, 9.55, 33.82], [3.6, 4.33, 33.81], [0.59, 6.12, 32.84], [3.05, 2.64, 32.83], [-1.86, 9.58, 32.86], [1.27, 2.67, 31.86], [-2.42, 7.9, 31.87], [-1.94, 11.04, 31.39], [-5.36, 8.36, 28.71], [-2.2, 7.63, 28.07], [0.55, 2.76, 28.81], [-3.33, 10.48, 26.69], [0.85, 4.6, 27.98], [-0.42, 6.84, 27.51], [2.61, 4.81, 26.87], [0.78, 8.07, 26.36], [-0.46, 12.14, 26.02]], "relaxed_positions_A": [[-1.59, 6.96, 6.83], [0.0, 7.86, 6.61], [-3.18, 4.51, 8.16], [-1.59, 5.61, 8.2], [-1.59, 6.75, 9.82], [-3.18, 7.88, 9.79], [-3.18, 4.5, 11.38], [-1.59, 5.62, 11.38], [-1.59, 6.74, 12.97], [-3.18, 7.87, 12.97], [0.0, 4.5, 14.56], [-1.59, 5.62, 14.56], [-1.59, 6.74, 16.15], [0.0, 7.87, 16.15], [-3.18, 4.5, 17.74], [-1.59, 5.62, 17.74], [-1.59, 6.75, 19.31], [-3.18, 7.87, 19.31], [-3.17, 4.5, 20.86], [-1.57, 5.61, 20.86], [-1.58, 6.77, 22.44], [-3.2, 7.8, 22.39], [-3.19, 4.73, 23.79], [-1.62, 5.65, 23.96], [-1.59, 11.46, 6.83], [0.0, 12.35, 6.61], [-3.18, 9.01, 8.16], [-1.59, 10.11, 8.2], [-1.59, 11.25, 9.82], [3.18, 3.38, 9.79], [-3.18, 8.99, 11.38], [-1.59, 10.12, 11.38], [-1.59, 11.24, 12.97], [3.18, 3.37, 12.97], [0.0, 8.99, 14.56], [-1.59, 10.12, 14.56], [-1.59, 11.24, 16.15], [0.0, 12.37, 16.15], [-3.18, 8.99, 17.74], [-1.59, 10.12, 17.74], [-1.59, 11.24, 19.34], [3.18, 3.37, 19.34], [-3.19, 9.02, 20.86], [-1.6, 10.13, 20.93], [-1.61, 11.21, 22.59], [3.18, 3.37, 22.56], [-3.2, 8.98, 23.85], [-1.67, 10.01, 24.15], [1.59, 2.47, 6.83], [3.18, 3.36, 6.61], [0.0, 0.02, 8.16], [-4.77, 10.11, 8.2], [1.59, 2.26, 9.82], [0.0, 3.38, 9.79], [0.0, 0.0, 11.38], [1.59, 1.12, 11.38], [1.59, 2.25, 12.97], [0.0, 3.37, 12.97], [-3.18, 8.99, 14.56], [1.59, 1.12, 14.56], [1.59, 2.25, 16.15], [3.18, 3.37, 16.15], [0.0, 0.0, 17.74], [1.59, 1.12, 17.74], [1.59, 2.24, 19.34], [-0.0, 3.37, 19.33], [6.35, 4.5, 20.93], [1.58, 1.14, 20.94], [1.6, 2.24, 22.6], [0.02, 3.38, 22.56], [0.02, 0.1, 24.03], [-4.71, 10.05, 24.14], [1.59, 6.96, 6.83], [3.18, 7.86, 6.61], [0.0, 4.51, 8.16], [1.59, 5.61, 8.2], [1.59, 6.75, 9.82], [0.0, 7.88, 9.79], [0.0, 4.5, 11.38], [1.59, 5.62, 11.38], [1.59, 6.74, 12.97], [0.0, 7.87, 12.97], [3.18, 4.5, 14.56], [1.59, 5.62, 14.56], [1.59, 6.74, 16.15], [3.18, 7.87, 16.15], [0.0, 4.5, 17.74], [1.59, 5.62, 17.74], [1.59, 6.74, 19.33], [-0.0, 7.87, 19.33], [0.01, 4.49, 20.92], [1.59, 5.62, 20.92], [1.58, 6.78, 22.52], [-0.0, 7.89, 22.52], [-0.01, 4.74, 23.96], [1.6, 5.68, 24.09], [-4.77, 6.96, 6.83], [-3.18, 7.86, 6.61], [0.0, 9.01, 8.16], [1.59, 10.11, 8.2], [-4.77, 6.75, 9.82], [0.0, 12.38, 9.79], [0.0, 8.99, 11.38], [1.59, 10.12, 11.38], [1.59, 11.24, 12.97], [0.0, 12.37, 12.97], [3.18, 8.99, 14.56], [1.59, 10.12, 14.56], [-4.77, 6.74, 16.15], [-3.18, 7.87, 16.15], [0.0, 8.99, 17.74], [1.59, 10.12, 17.74], [1.58, 11.25, 19.32], [-0.0, 12.37, 19.33], [-0.01, 9.0, 20.91], [1.59, 10.1, 20.88], [1.54, 11.24, 22.47], [-0.03, 12.34, 22.52], [-0.02, 9.12, 24.04], [1.57, 10.14, 24.06], [-1.59, 2.47, 6.83], [0.0, 3.36, 6.61], [3.18, 4.51, 8.16], [4.77, 5.61, 8.2], [-1.59, 2.26, 9.82], [3.18, 7.88, 9.79], [3.18, 4.5, 11.38], [4.77, 5.62, 11.38], [4.77, 6.74, 12.97], [3.18, 7.87, 12.97], [6.36, 4.5, 14.56], [4.77, 5.62, 14.56], [-1.59, 2.25, 16.15], [0.0, 3.37, 16.15], [3.18, 4.5, 17.74], [4.77, 5.62, 17.74], [4.77, 6.74, 19.34], [3.18, 7.85, 19.31], [3.18, 4.5, 20.93], [4.77, 5.63, 20.94], [-1.56, 2.27, 22.56], [3.18, 7.86, 22.47], [3.19, 4.75, 23.92], [4.81, 5.64, 24.12], [3.04, 7.72, 44.63], [-0.15, 2.85, 44.25], [-2.62, 6.35, 44.25], [-5.76, 8.25, 42.93], [3.01, 9.24, 43.25], [4.46, 7.2, 43.24], [1.23, 9.44, 42.31], [4.04, 5.44, 42.31], [-2.06, 4.12, 41.73], [1.29, 6.5, 39.5], [4.49, 4.86, 39.03], [0.8, 10.1, 39.03], [-2.54, 3.83, 38.05], [-4.99, 7.29, 38.04], [-0.08, 0.35, 38.07], [-3.21, 7.25, 37.07], [0.46, 2.04, 37.09], [0.01, 5.64, 36.59], [3.18, 7.88, 34.34], [-0.03, 2.76, 33.86], [-2.71, 6.52, 33.84], [-5.72, 8.31, 32.88], [-3.27, 4.84, 32.87], [-1.82, 2.79, 32.9], [1.31, 9.37, 31.9], [3.98, 5.61, 31.91], [-1.89, 4.25, 31.43], [0.63, 6.23, 29.24], [4.07, 4.25, 28.65], [0.76, 9.76, 28.07], [3.5, 7.7, 28.38], [1.16, 11.51, 27.14], [5.79, 4.5, 27.57], [-3.45, 7.02, 26.06], [-0.36, 1.88, 26.76], [-0.64, 5.01, 26.66], [-3.32, 9.97, 44.63], [-0.15, 9.59, 44.25], [3.74, 4.1, 44.25], [0.6, 6.0, 42.93], [3.01, 2.49, 43.25], [-1.9, 9.44, 43.24], [1.23, 2.69, 42.31], [-2.32, 7.69, 42.31], [-2.06, 10.87, 41.73], [-5.07, 8.75, 39.5], [-1.87, 7.11, 39.03], [0.8, 3.36, 39.03], [-2.54, 10.57, 38.05], [1.37, 5.04, 38.04], [-0.08, 7.09, 38.07], [3.15, 5.0, 37.07], [0.46, 8.78, 37.09], [0.01, 12.38, 36.59], [-3.18, 10.13, 34.34], [-0.03, 9.5, 33.86], [3.65, 4.28, 33.84], [0.64, 6.07, 32.88], [3.09, 2.59, 32.87], [-1.82, 9.53, 32.9], [1.31, 2.62, 31.9], [-2.38, 7.85, 31.91], [-1.89, 10.99, 31.43], [-5.34, 8.37, 28.71], [-2.2, 7.66, 28.06], [0.55, 2.77, 28.82], [-3.35, 10.49, 26.65], [0.84, 4.6, 27.98], [-0.43, 6.85, 27.52], [2.6, 4.82, 26.87], [0.8, 8.05, 26.35], [-0.47, 12.14, 26.03]], "largest_force_eV_per_A": 0.033}, "notes_on_the_results": {"warnings": ["The joined cell has rearranged, moving an atom of Ba in BaB₂Se₆ by 1.3 Å, and another search could end elsewhere."]}, "run_times": ["structure search with the learned potential PET-MAD and D3 (216 atoms): 418 s on 16 vCPUs (Intel Xeon).", "r²SCAN+rVV10 potentials and edges of a bulk crystal in our DFT code, 2 runs (2 to 18 atoms): 6 to 7 s each on 16 vCPUs (AMD EPYC).", "HSE06 band edges of a bulk crystal in our DFT code, 2 runs (2 to 18 atoms): 4 to 23 s each on 16 vCPUs (AMD EPYC, Intel Xeon).", "r²SCAN+rVV10 relaxation of a slab in our DFT code, 3 runs (72 to 216 atoms): 123 to 704 s each on 16 vCPUs (Intel Xeon).", "r²SCAN+rVV10 single point of a slab in our DFT code, 3 runs (72 to 216 atoms): 37 to 591 s each on 16 vCPUs (AMD EPYC, Intel Xeon)."]}